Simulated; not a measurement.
{"formula": "SiTe2", "space_group": "P2_1/c", "property": "orbital make-up of the electronic states", "method": {"name": "r²SCAN+rVV10, with Löwdin's projections of the states", "program": "our DFT code", "known_error": "In our tests on 61 crystals, our DFT code and VASP agreed within 0.05 eV on a centre and 1 point on a share nine times in ten, but another choice of orbitals often changes a share by 10 to 60% of itself, and typically moves a centre by 0.1 eV, or by 0.3 for an early metal's d and 0.7 for a metal's p."}, "notes": ["Our DFT code projects the states on free atoms' orbitals, made orthogonal by Löwdin's method, and our own script averages over energy, so counts and shares are approximate.", "A shell's centre is the mean energy of the middle 80% of its filled states, over all its element's atoms, and its marks are the means around their 10% and 90% points. Its count includes its share of the bonds, so a formally empty shell has one too.", "Energies are from the valence-band top, and states are counted down to −17 eV. A shell may have gaps between its marks, so its centre is a mean and needn't be a level. Weight in a distant band can pull a mark far out, and the centre too.", "The shares of the highest filled and the lowest empty state are means over any states that are degenerate with them. Those within 0.3 eV can differ, since a flatter band nearby can outweigh that state.", "The rest of the states lies in shells that aren't named, such as most elements' outer s, or in no orbital, as between the atoms.", "These states are calculated without spin–orbit coupling, which would split Te 5p.", "The remaining notes are on the crystal's structure and ground state.", "Without spin–orbit coupling, a narrow gap in r²SCAN+rVV10 of a compound of Sb, Te, Hg or Tl can be too wide as well as too narrow.", "With spin–orbit coupling a gap in r²SCAN+rVV10 is usually too narrow, so it needn't be nearer the real one than the gap without."], "caution": "The crystal's structure or ground state is in some doubt; see the notes after the results.", "structure": {"cell": {"a": 8.576, "b": 8.872, "c": 15.985, "beta": 104.44}, "sites": [["Si", "4e", 0.0563, 0.1333, 0.3363], ["Si", "4e", 0.2053, 0.129, 0.667], ["Si", "4e", 0.3629, 0.1306, 1.0004], ["Te", "4e", 0.0682, 0.127, 0.9227], ["Te", "4e", 0.0878, 0.6172, 0.9139], ["Te", "4e", 0.2333, 0.6175, 0.2489], ["Te", "4e", 0.2736, 0.1314, 0.2542], ["Te", "4e", 0.4179, 0.1221, 0.5811], ["Te", "4e", 0.4318, 0.6081, 0.5896]], "relaxed_in": "r²SCAN+rVV10", "starting_structure": "a guess, made by putting other elements into another crystal's structure, and relaxing or resizing it with learned potentials"}, "values": {"filled_shells": {"Si 3p": {"electrons_per_atom": 2.5, "centre_eV": null, "lower_mark_eV": null, "upper_mark_eV": -2.0}, "Te 5s": {"electrons_per_atom": 1.8, "centre_eV": -10.85, "lower_mark_eV": -12.8, "upper_mark_eV": -5.2}, "Te 5p": {"electrons_per_atom": 4.2, "centre_eV": -2.49, "lower_mark_eV": -5.8, "upper_mark_eV": -0.6}}, "shares_within_0.3_eV_of_the_valence_band_top_percent": {"Te 5p": 93, "Si 3p": 2, "Te 5s": 1, "the rest": 3}, "shares_within_0.3_eV_of_the_conduction_band_bottom_percent": {"Te 5p": 56, "Si 3p": 8, "Te 5s": 2, "the rest": 34}, "shares_of_the_highest_filled_state_percent": {"Te 5p": 95, "Si 3p": 1, "the rest": 4}, "shares_of_the_lowest_empty_state_percent": {"Te 5p": 58, "Si 3p": 4, "Te 5s": 3, "the rest": 35}}, "ground_state": {"method": "r²SCAN+rVV10", "program": "our DFT code", "energy_above_hull_meV_per_atom": 0, "magnetic_order": "none"}, "notes_on_the_results": {"notes": ["Part of Si 3p lies far down, among the s bands, which pull its lower mark down to −11.5 eV, and can pull its centre too, which comes out at −4.94 eV, so neither is given as a value.", "The remaining notes are on the crystal's structure and ground state.", "The ground state's band edges weren't searched for again with spin–orbit coupling, so its gap with that may be too wide."]}, "run_times": {"this_property": ["Our DFT code, r²SCAN+rVV10 single point with density of states (36 atoms, 3×3×3 k-mesh, 196-point k-mesh for the density of states): 2.8 min on 16 vCPUs (AMD EPYC)."]}}